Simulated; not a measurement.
{"property": "segregation of a dopant, solute or vacancy to a planar fault", "host": "SiC", "host_structure": "zinc-blende", "fault": "antiphase boundary on (1 1 0)", "guest": "Sb on a site of Si, at a charge of +1", "series": ["Guests on sites of Si at the antiphase boundary on (1 1 0) in zinc-blende SiC"], "definition": "A segregation energy is that of the cell with the guest at a site, less that with it at the reference, 8.5 Å from the fault's middle. A negative one means that the fault binds the guest. The two elements change places across the boundary, so that as built like atoms bond, as many of each. As the clean fault relaxed, its two sides moved 0.4 Å sideways from the ideal structure's. The cell has a uniform background of opposite charge, and no free carriers. The record is for this charge alone, which needn't be the stable one.", "method": "r²SCAN, with plane waves and PAW, in a fixed periodic cell of 352 sites, in which the faults lie 17 Å apart and the guest 10.7 Å from its images. The learned potential PET-MAD, which knows no charge, relaxed 23 starts, with the guest or its neighbours pushed off each site. r²SCAN relaxed every atom, from each ideal site, shaken and without symmetry. The plane waves faded out smoothly about a cutoff of 390 eV, with Gaussian smearing of 0.01 eV, and energies are taken to zero width. The k-mesh was 2×2×1, shifted off Γ. The DFT code's search for lower electronic states ran on each final structure, and included magnetic ones. HSE06 and PBEsol repeated the main sites as single points on r²SCAN's structures, at 390 and 390 eV. The structures were scaled by 1.000 for PBEsol, which brings the pure host to that functional's own volume. There is no spin–orbit coupling, and no vibration or temperature. Neighbours are listed out to 2.30 Å, or to 1.22 times the nearest one's distance if that is more.", "known_errors": "No segregation energy has been checked against a measurement. Wider or longer cells moved ten guests' energies by 0.003 eV (3%) on average, and at most by 0.019. A search with about three times the starts, and harder shakes, changed one of 32 cases drawn at random by over 0.01 eV: an interstitial H, by 0.08. None of those guests had a lone pair.", "doubts": ["Some of these results are doubtful; see the notes after them."], "segregation_energy_on_the_site_nearest_the_fault's_middle_eV": {"r2SCAN": -0.556, "HSE06": -0.542, "PBEsol": -0.563}, "agreement": "The methods agree on the sign. They span 0.021, or 4% of their mean size.", "sites": [{"height_ang": -0.87, "segregation_energy_eV": {"r2SCAN": -0.556, "HSE06": -0.542, "PBEsol": -0.563}, "r2SCAN": {"without_the_guest": {"neighbours_ang": "1 C at 1.869, 2 C at 1.894, 1 Si at 2.290"}, "neighbours_ang": "1 C at 2.052, 2 C at 2.083, 1 Si at 2.430", "move_off_the_site_ang": 0.06, "gap_on_a_mesh_that_misses_the_band_edges_eV": 0.96}}, {"height_ang": -2.32, "segregation_energy_eV": {"r2SCAN": -0.221, "HSE06": -0.208, "PBEsol": -0.21}, "r2SCAN": {"without_the_guest": {"neighbours_ang": "2 C at 1.884, 1 C at 1.900, 1 C at 1.925"}, "neighbours_ang": "2 C at 2.067, 1 C at 2.077, 1 C at 2.122", "move_off_the_site_ang": 0.03, "gap_on_a_mesh_that_misses_the_band_edges_eV": 0.97}}, {"height_ang": -3.91, "segregation_energy_eV": {"r2SCAN": 0.131}, "r2SCAN": {"without_the_guest": {"neighbours_ang": "1 C at 1.866, 1 C at 1.881, 2 C at 1.886"}, "neighbours_ang": "2 C at 2.053, 2 C at 2.059", "move_off_the_site_ang": 0.01, "gap_on_a_mesh_that_misses_the_band_edges_eV": 1.0}}, {"height_ang": -5.43, "segregation_energy_eV": {"r2SCAN": -0.034}, "r2SCAN": {"without_the_guest": {"neighbours_ang": "2 C at 1.886, 1 C at 1.891, 1 C at 1.899"}, "neighbours_ang": "2 C at 2.060, 1 C at 2.066, 1 C at 2.072", "move_off_the_site_ang": 0.01, "gap_on_a_mesh_that_misses_the_band_edges_eV": 1.01}}, {"height_ang": -6.98, "segregation_energy_eV": {"r2SCAN": 0.062}, "r2SCAN": {"without_the_guest": {"neighbours_ang": "2 C at 1.882, 2 C at 1.887"}, "neighbours_ang": "4 C at 2.058", "move_off_the_site_ang": 0.0, "gap_on_a_mesh_that_misses_the_band_edges_eV": 1.04}}, {"height_ang": 8.52, "role": "the reference", "stands_at_eV": 0.0, "r2SCAN": {"without_the_guest": {"neighbours_ang": "4 C at 1.888"}, "neighbours_ang": "2 C at 2.059, 2 C at 2.064", "move_off_the_site_ang": 0.0, "gap_on_a_mesh_that_misses_the_band_edges_eV": 1.09}}], "clean_fault_r2SCAN": {"energy_mJ_per_m2": 2265, "expansion_along_the_normal_ang": 0.091, "volume_for_each_site_ang3": 10.39}, "perfect_crystal_r2SCAN": {"space_group": "F-43m (216)", "unstrained_cell_to_which_the_indices_refer": {"a_ang": 4.356, "b_ang": 4.356, "c_ang": 4.356, "alpha": 90.0, "beta": 90.0, "gamma": 90.0}, "bulk_modulus_at_fixed_shape_and_sites_GPa": 227, "unstrained_gap_eV": 1.72}, "structures_r2SCAN": {"about": "The atoms are those nearest the guest, in Å from it, with z along the fault's normal.", "cell_ang": [[6.161, -8.713, 0.0], [6.161, 8.713, 0.0], [0.0, 0.0, 34.066]], "at_a_height_of_-0.87_ang": ["Sb 0.000 0.000 0.000", "C 0.000 -1.142 -1.705", "C -1.667 1.243 0.111", "C 1.667 1.243 0.111", "Si 0.000 -1.556 1.866", "C -1.555 1.860 1.604", "C 1.555 1.860 1.604", "Si -1.568 -2.160 -1.525", "Si 1.568 -2.160 -1.525", "Si 3.130 0.049 -0.033", "Si -3.131 0.049 -0.033", "Si 0.000 0.056 -3.133", "Si -1.561 2.277 -1.512", "Si 1.561 2.277 -1.512", "C 0.000 -0.351 3.261", "C -1.554 -2.547 1.593", "C 1.554 -2.547 1.593", "Si 0.000 2.949 1.726"], "at_the_reference": ["Sb 0.000 0.000 0.000", "C 1.679 -1.192 0.000", "C -1.679 -1.192 0.000", "C 0.000 1.184 -1.691", "C 0.000 1.184 1.691", "Si 3.137 0.002 0.000", "Si -3.137 0.002 0.000", "Si 1.572 2.218 -1.572", "Si 1.572 2.218 1.572", "Si -1.572 2.218 -1.572", "Si -1.572 2.218 1.572", "Si 1.566 -2.220 -1.576", "Si 1.566 -2.220 1.576", "Si -1.566 -2.220 -1.576", "Si -1.566 -2.220 1.576", "Si 0.000 -0.008 -3.161", "Si 0.000 -0.008 3.161"]}, "notes_on_the_results": {"doubts": ["The two farthest sites differ by 0.062 eV, or 11% of the largest energy near the fault, so the reference is that uncertain."]}, "run_times": ["r²SCAN relaxation of the perfect crystal, in the DFT code (2 atoms): 8 s on 8 vCPUs (AMD EPYC).", "a search of a boundary's structures on the learned potential PET-MAD (44 atoms): 53 s on 16 vCPUs (Intel Xeon).", "r²SCAN relaxation of a fault, with single points of it and of the perfect crystal, in the DFT code (44 atoms): 201 s on 16 vCPUs (AMD EPYC).", "a search of a guest's sites and forms on the learned potential PET-MAD (352 atoms): 160 s on 16 vCPUs (Intel Xeon).", "r²SCAN runs of the wide cell without a guest, in the DFT code, 2 runs (352 atoms): 29 to 88 s each on 16 vCPUs (AMD EPYC, AMD EPYC 9755).", "r²SCAN relaxation and single point of a guest at one site, in the DFT code, 6 runs (352 atoms): 315 to 727 s each on 16 vCPUs (AMD EPYC 9R45, Intel Xeon).", "HSE06 single points on r²SCAN's structures, in the DFT code (352 atoms): 55 s on one H100.", "PBEsol search for the perfect crystal's volume, in the DFT code (2 atoms): 3 s on 8 vCPUs (AMD EPYC).", "PBEsol single points on r²SCAN's structures, in the DFT code, 3 runs (352 atoms): 240 to 327 s each on 16 vCPUs (Intel Xeon)."]}